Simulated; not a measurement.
{"series": "Adsorption of SiCl4 on hydroxylated HfO₂, beyond DFT", "what_changes": "its form and face", "about": "These values are gathered from the members' own records, and the series may have further members that aren't given here. A pair of members is compared in the methods that have both. The methods disagree on it if two put it in opposite orders, each by more than any stated margin, and it's otherwise too close to tell if one is within that margin. Signs are counted likewise. A percentage is null where the mean size is within the margin. Agreement between methods doesn't show that they're right.", "quantities": [{"quantity": "adsorption energy, in eV", "methods_and_checks": ["Plane-wave PAW DFT, with one adsorbate in a periodic slab's cell. A learned potential proposed the poses, r²SCAN+rVV10 relaxed the best, and the other functionals took its lowest structure, which they relaxed again on metals and left as it was elsewhere, so another form may be lower in them. Each value is for the lowest structure found in which the adsorbate stays whole, counted from the clean slab and the free adsorbate, and is negative for binding. A member that reacted in every start, or in effect in its lowest structure, is missing. Reactions weren't searched for and no barrier was calculated, so a member with no remark on a lower product may be only metastable too. Members can also differ in their cell, as each one's coverage shows, and unlike surfaces in their slab's thickness and in how fully they're ended. The methods beyond DFT are single points on r²SCAN+rVV10's structures. The RPA takes the whole slab and PBEsol's orbitals, and rSE adds renormalised single excitations. A CCSD(T)-corrected value is RPA+rSE's on the slab, or failing that r²SCAN+rVV10's, plus CCSD(T)'s difference from it on a capped cluster."], "members": [{"member": "hydroxylated monoclinic HfO₂(-111), with 2.3 terminal OH and 2.3 bridging OH per nm²", "note": "0.8 per nm²; Cl bonded to the surface's Hf at 2.58 Å, hydrogen-bonded; the search also met a lower product of a reaction, at -2.70 eV in r²SCAN+rVV10; in r²SCAN+rVV10 its class is unchecked against measurements; its own record has a doubt; in RPA+rSE its class is unchecked against measurements", "RPA+rSE": -1.27, "RPA": -1.12, "r²SCAN+rVV10": -1.46, "rev-vdW-DF2": -1.08, "RPBE-D3": -0.7, "HSE06-D3": -1.72, "ωB97M-V": -1.51}, {"member": "hydroxylated monoclinic HfO₂(001), with 7.6 bridging OH per nm²", "note": "0.9 per nm²; Si bonded to the surface's O at 1.64 Å, hydrogen-bonded; in r²SCAN+rVV10 its class is unchecked against measurements; in RPA+rSE its class is unchecked against measurements", "RPA+rSE": -1.68, "RPA": -1.38, "r²SCAN+rVV10": -1.7, "rev-vdW-DF2": -1.37, "RPBE-D3": -1.08, "HSE06-D3": -1.89, "ωB97M-V": -1.84}, {"member": "amorphous HfO₂ with 6.7 OH per nm²", "note": "0.8 per nm²; Cl bonded to the surface's Hf at 2.67 Å, hydrogen-bonded; the search also met a lower product of a reaction, at -2.05 eV in r²SCAN+rVV10; in r²SCAN+rVV10 its class is unchecked against measurements; in RPA+rSE its class is unchecked against measurements", "RPA+rSE": -1.38, "RPA": -1.14, "r²SCAN+rVV10": -1.48, "rev-vdW-DF2": -1.16, "RPBE-D3": -0.89, "HSE06-D3": -1.66, "ωB97M-V": -1.53}], "agreement": {"margin": 0.05, "all methods": {"on_each_member's_sign": {"agree": 3, "disagree": 0}, "on_each_pair's_order": {"agree": 2, "disagree": 1}}, "RPA against RPA+rSE": {"on_each_member's_sign": {"agree": 3, "disagree": 0}, "on_each_pair's_order": {"agree": 2, "disagree": 0, "too_close_to_tell": 1}, "mean_difference": 0.23, "mean_absolute_difference_as_percent_of_the_mean_size": 15.9, "mean_absolute_difference_in_changes_between_members_as_percent_of_their_mean_size": 36.6}, "r²SCAN+rVV10 against RPA+rSE": {"on_each_member's_sign": {"agree": 3, "disagree": 0}, "on_each_pair's_order": {"agree": 2, "disagree": 0, "too_close_to_tell": 1}, "mean_difference": -0.103, "mean_absolute_difference_as_percent_of_the_mean_size": 7.2, "mean_absolute_difference_in_changes_between_members_as_percent_of_their_mean_size": 41.5}, "rev-vdW-DF2 against RPA+rSE": {"on_each_member's_sign": {"agree": 3, "disagree": 0}, "on_each_pair's_order": {"agree": 3, "disagree": 0}, "mean_difference": 0.24, "mean_absolute_difference_as_percent_of_the_mean_size": 16.6, "mean_absolute_difference_in_changes_between_members_as_percent_of_their_mean_size": 29.3}, "RPBE-D3 against RPA+rSE": {"on_each_member's_sign": {"agree": 3, "disagree": 0}, "on_each_pair's_order": {"agree": 3, "disagree": 0}, "mean_difference": 0.553, "mean_absolute_difference_as_percent_of_the_mean_size": 38.3, "mean_absolute_difference_in_changes_between_members_as_percent_of_their_mean_size": 26.8}, "HSE06-D3 against RPA+rSE": {"on_each_member's_sign": {"agree": 3, "disagree": 0}, "on_each_pair's_order": {"agree": 2, "disagree": 1}, "mean_difference": -0.313, "mean_absolute_difference_as_percent_of_the_mean_size": 21.7, "mean_absolute_difference_in_changes_between_members_as_percent_of_their_mean_size": 58.5}, "ωB97M-V against RPA+rSE": {"on_each_member's_sign": {"agree": 3, "disagree": 0}, "on_each_pair's_order": {"agree": 2, "disagree": 0, "too_close_to_tell": 1}, "mean_difference": -0.183, "mean_absolute_difference_as_percent_of_the_mean_size": 12.7, "mean_absolute_difference_in_changes_between_members_as_percent_of_their_mean_size": 22.0}}}]}